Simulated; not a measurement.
{"formula": "HfIrIn", "space_group": "P-62m", "property": "magnetic ground state among collinear orders", "method": {"name": "r²SCAN", "program": "dft", "known_error": "On metals with no moment on V to Ni or in an f shell in our tests, it told rightly whether a magnet has a net moment or is an antiferromagnet in 4 of 7, gave moments to 7 of 18 that have no magnetic order, and made weak magnets' moments several times too large. Its competing phases and elements may have used any of our builds. Put on one zero, their energies agreed within 0.13 meV per atom in nine of ten, but about one magnetic run in fifty ended in another state."}, "notes": ["The moments are spins alone, and a site's is that within a sphere whose radius is about 0.4 of its atom's shortest bond.", "A label such as Ir1 counts that element's sites, in the structure's order.", "The values with spin–orbit coupling rest on a further run, with no atom moved and the spins started along c. All the others leave it out.", "The polarisation is averaged over about 0.1 eV."], "caution": "Some of these results are doubtful; see the notes after them.", "structure": {"cell": {"a": 7.668, "c": 3.272}, "sites": [["Hf", "3f", 0.3883, 0, 0], ["Ir", "1a", 0, 0, 0], ["Ir", "2d", "1/3", "2/3", 0.5], ["In", "3g", 0.7201, 0, 0.5]], "relaxed_in": "r²SCAN", "starting_structure": "a guess, made by putting other elements into a known structure and scaling its cell"}, "values": {"magnetic_order": "ferromagnetic", "kind_of_order_is_decided_in_this_method": false, "net_moment_μB_per_formula_unit": 0.07, "magnetisation_T": 0.015, "site_moments_μB": {"Ir1": 0.19}, "spin_polarisation_at_fermi_level_percent": 40, "with_spin_orbit": {"sizes_of_spin_moments_μB": {"Ir": {"from": 0.01, "to": 0.11}}, "net_spin_moment_μB_per_formula_unit": 0.04}, "without_it_on_the_same_k_points": {"sizes_of_spin_moments_μB": {"Ir": {"from": 0.02, "to": 0.2}}, "net_spin_moment_μB_per_formula_unit": 0.07}, "list_of_orders": [{"order": "parallel spins", "energy_meV_per_magnetic_atom": 0}, {"order": "spins opposed in 2/3 of the Ir1–Ir1 pairs at 7.67 Å", "energy_meV_per_magnetic_atom": 1.8}, {"order": "no moments", "energy_meV_per_magnetic_atom": 11.4}]}, "ground_state": {"method": "r²SCAN", "program": "dft", "energy_above_hull_meV_per_atom": 38}, "notes_on_the_results": {"notes": ["By their coarse meshes of k-points, the list's energies can be several meV off.", "The crystal's relaxation moved far from the starting structure.", "The magnetic order is undecided, since the lowest states are too close to rank with confidence. The values are for one of them. DFT often gives a metal weak moments that the real one lacks, so this one's may not be real.", "This is the lowest state found from ten collinear starts. The list's distances and energies, per magnetic atom, are from rougher runs with fewer k-points, on the structure relaxed from parallel spins. With the full k-points, and relaxed only where that promised a gain, the best other state lies 1.4 meV per magnetic atom higher. The atoms that count as magnetic here are 1/3 of the Ir.", "Spin–orbit coupling takes the ground state's density of states at the Fermi level from 0.31 to 0.23 per eV per atom."]}}